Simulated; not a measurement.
{"series": "Adsorption of WCl5 on bixbyite In₂O₃(111)", "what_changes": "how the surface is ended", "about": "These values are gathered from the members' own records, and the series may have further members that aren't given here. A pair of members is compared in the methods that have both. The methods disagree on it if two put it in opposite orders, each by more than any stated margin, and it's otherwise too close to tell if one is within that margin. Signs are counted likewise. A percentage is null where the mean size is within the margin. Agreement between methods doesn't show that they're right.", "quantities": [{"quantity": "adsorption energy, in eV", "methods_and_checks": ["Plane-wave PAW DFT, with one adsorbate in a periodic slab's cell. A learned potential proposed the poses, r²SCAN+rVV10 relaxed the best, and the other functionals took its lowest structure, which they relaxed again on metals and left as it was elsewhere, so another form may be lower in them. Each value is for the lowest structure found in which the adsorbate stays whole, counted from the clean slab and the free adsorbate, and is negative for binding. A member that reacted in every start, or in effect in its lowest structure, is missing. Reactions weren't searched for and no barrier was calculated, so a member with no remark on a lower product may be only metastable too. Members can also differ in their cell, as each one's coverage shows, and unlike surfaces in their slab's thickness and in how fully they're ended."], "members": [{"member": "bare bixbyite In₂O₃(111)", "note": "0.6 per nm²; W bonded to the surface's O at 1.82 Å; the search also met a lower product of a reaction, at -3.41 eV in r²SCAN+rVV10; its class is unchecked against measurements; its own record has a doubt", "r²SCAN+rVV10": -3.23, "rev-vdW-DF2": -2.71, "RPBE-D3": -2.55, "HSE06-D3": -3.52}, {"member": "fluorinated bixbyite In₂O₃(111), with 3.4 bridging F per nm²", "note": "0.6 per nm²; W bonded to the surface's O at 1.75 Å, with 1 W–Cl bond much stretched, with 3 In–O and 1 In–F bonds of the slab opened; its class is unchecked against measurements; its own record has a doubt", "r²SCAN+rVV10": -3.19, "rev-vdW-DF2": -2.76, "RPBE-D3": -2.59, "HSE06-D3": -3.42}, {"member": "hydroxylated bixbyite In₂O₃(111), with 3.4 bridging OH per nm²", "note": "0.6 per nm²; W bonded to the surface's O at 1.75 Å, with 1 In–O and 1 O–H bonds of the slab opened; its class is unchecked against measurements; its own record has a doubt", "r²SCAN+rVV10": -3.74, "rev-vdW-DF2": -3.19, "RPBE-D3": -3.11, "HSE06-D3": -4.12}], "agreement": {"margin": 0.05, "all methods": {"on_each_member's_sign": {"agree": 3, "disagree": 0}, "on_each_pair's_order": {"agree": 2, "disagree": 0, "too_close_to_tell": 1}}, "rev-vdW-DF2 against r²SCAN+rVV10": {"on_each_member's_sign": {"agree": 3, "disagree": 0}, "on_each_pair's_order": {"agree": 2, "disagree": 0, "too_close_to_tell": 1}, "mean_difference": 0.5, "mean_absolute_difference_as_percent_of_the_mean_size": 14.8, "mean_absolute_difference_in_changes_between_members_as_percent_of_their_mean_size": 21.8}, "RPBE-D3 against r²SCAN+rVV10": {"on_each_member's_sign": {"agree": 3, "disagree": 0}, "on_each_pair's_order": {"agree": 2, "disagree": 0, "too_close_to_tell": 1}, "mean_difference": 0.637, "mean_absolute_difference_as_percent_of_the_mean_size": 18.8, "mean_absolute_difference_in_changes_between_members_as_percent_of_their_mean_size": 14.5}, "HSE06-D3 against r²SCAN+rVV10": {"on_each_member's_sign": {"agree": 3, "disagree": 0}, "on_each_pair's_order": {"agree": 2, "disagree": 0, "too_close_to_tell": 1}, "mean_difference": -0.3, "mean_absolute_difference_as_percent_of_the_mean_size": 8.9, "mean_absolute_difference_in_changes_between_members_as_percent_of_their_mean_size": 27.3}}}]}